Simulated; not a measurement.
{"formula": "BaNi2Bi2", "space_group": "C2/m", "property": "Bader charges", "method": {"name": "r²SCAN, with Bader's analysis of the density", "program": "our DFT code", "known_error": "In our tests on over 100 crystals, our DFT code's and VASP's mean charges of an element differed by 0.01 e in the median, and by about 0.3 e at most, in perchlorates, where our DFT code's match a calculation with all the electrons."}, "notes": ["A Bader charge is not an oxidation state: in a salt it's usually smaller, and in an alloy it also counts how the atoms share the space.", "Our own script averages the atoms' charges, and gives any maximum of the density on a bond between two like atoms of a non-metal or metalloid to those atoms.", "Electrons between the atoms, as in an electride, count as an atom's unless the density has a maximum there.", "The values leave out spin–orbit coupling."], "caution": "The crystal's structure or ground state is in some doubt; see the notes after the results.", "values": {"mean_charges_e": {"Ba": 1.27, "Ni": -0.29, "Bi": -0.34}, "mean_basin_volumes_Å3": {"Ba": 27.7, "Ni": 16.6, "Bi": 31.3}}, "structure": {"cell": {"a": 12.167, "b": 4.473, "c": 4.808, "beta": 109.42}, "sites": [["Ba", "2a", 0, 0, 0], ["Ni", "4i", 0.2467, 0, 0.8434], ["Bi", "4i", 0.3459, 0, 0.4107]], "relaxed_in": "r²SCAN", "starting_structure": "a guess, made by putting other elements into another crystal's structure, and relaxing or resizing it with learned potentials"}, "ground_state": {"method": "r²SCAN", "program": "our DFT code", "energy_above_hull_meV_per_atom": 104, "magnetic_order": "none"}, "notes_on_the_results": {"notes": ["The remaining notes are on the crystal's structure and ground state.", "Learned potentials relaxed some other structures of this formula and put them higher, and DFT didn't calculate them, so one may still be lower."]}, "run_times": {"this_property": ["Our DFT code, r²SCAN single point with Bader charges (5 atoms, 800 k-points): 48 s on 4 vCPUs (AMD EPYC)."]}}